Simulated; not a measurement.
{"material": "amorphous As₃₃Si₁₅Ge₆Se₄₆", "family": "chalcogenide glasses", "design": {"Ge": 6, "As": 33, "Sb": 0, "Si": 15, "Ga": 0, "chalcogens": {"Se": 100}}, "nominal_atomic_percent": {"As": 33, "Si": 15, "Ge": 6, "Se": 46.0}, "method": "One small cell of this glass, which a learned potential quenched from the melt. r²SCAN-D3 in the DFT code relaxed the atoms without spin, in a cell whose volume the potential had set, and HSE06 was run on the result. A gap lies between a cell's highest filled and lowest empty levels at Γ. The gap without tail states leaves about four orbitals per hundred atoms out of each band. The formation energy is from the elements' crystals, with no correction. The quench is many orders of magnitude faster than any real melt's, and the glass has no hydrogen or pores, so a deposited film may be denser or lighter. This composition may crystallise or unmix when it is really melted. In tests r²SCAN-D3 lowered the potential's resting cells by 20 to 75 meV/atom, so the potential's structures are approximate.", "check_against_measurements": "None of these values has been checked against measurements.", "atoms_in_the_cell": {"As": 26, "Ge": 5, "Se": 36, "Si": 12}, "shows_crystalline_order": false, "formation_energy_ev_per_atom": -0.148, "r2scan_gap_ev": 0.62, "r2scan_gap_without_tail_states_ev": 1.562, "hse06_gap_ev": 0.969, "hse06_gap_without_tail_states_ev": 2.021, "relaxation": {"converged": true, "steps": 16, "energy_change_ev": -2.198, "largest_force_left_ev_per_angstrom": 0.04}, "structure_from_the_learned_potential": {"cubic_cell_side_angstrom": 13.368, "positions_angstrom": {"As": [[6.697, 9.09, 1.238], [11.109, 7.878, 1.718], [8.652, 12.231, 9.626], [3.023, 10.422, 1.956], [4.731, 5.261, 7.49], [0.6, 10.582, 1.592], [1.412, 6.757, 0.463], [3.752, 9.842, 12.955], [7.908, 0.346, 11.958], [3.341, 8.362, 3.372], [8.808, 6.03, 3.333], [1.278, 13.061, 9.438], [7.877, 12.582, 0.854], [1.406, 6.883, 2.948], [1.776, 6.347, 7.116], [1.339, 12.371, 11.841], [12.574, 1.076, 3.626], [3.74, 7.455, 0.149], [2.723, 8.57, 7.587], [1.807, 9.952, 11.355], [3.473, 5.806, 5.434], [8.058, 8.51, 3.228], [8.639, 10.304, 0.24], [5.075, 7.721, 7.777], [9.897, 9.933, 2.346], [4.487, 1.12, 9.8]], "Ge": [[13.1, 7.398, 6.342], [2.947, 3.602, 4.481], [0.52, 8.95, 13.152], [6.839, 4.814, 6.326], [13.157, 8.71, 2.918]], "Se": [[10.998, 3.93, 8.684], [5.361, 7.711, 10.201], [3.681, 1.623, 5.581], [1.651, 6.619, 10.486], [2.302, 0.298, 2.208], [11.874, 7.678, 8.356], [9.99, 13.306, 1.823], [3.551, 12.375, 9.098], [7.392, 3.528, 0.826], [3.516, 11.543, 5.238], [10.23, 11.577, 5.382], [12.307, 12.387, 12.033], [1.079, 2.962, 13.161], [3.912, 3.651, 2.274], [0.586, 3.327, 3.582], [10.003, 10.265, 10.054], [0.055, 11.099, 8.624], [7.31, 13.34, 4.505], [11.691, 5.766, 5.346], [7.514, 4.045, 10.53], [7.704, 2.75, 7.123], [7.097, 7.116, 13.255], [6.937, 9.522, 5.117], [6.666, 5.119, 3.988], [11.606, 8.531, 12.796], [7.043, 11.568, 7.796], [0.29, 0.074, 5.514], [4.245, 1.004, 12.22], [2.554, 2.637, 9.631], [10.631, 1.886, 4.795], [9.93, 1.576, 12.087], [10.221, 5.166, 13.026], [8.492, 6.294, 7.588], [10.535, 0.098, 8.766], [4.492, 4.56, 12.138], [0.022, 9.603, 5.247]], "Si": [[1.978, 2.554, 1.863], [11.667, 11.815, 9.892], [8.794, 3.509, 12.376], [2.343, 0.058, 4.538], [2.969, 2.871, 11.864], [7.967, 11.5, 5.703], [8.394, 5.584, 1.01], [2.443, 9.49, 5.315], [9.544, 13.364, 4.091], [10.816, 5.867, 7.458], [8.748, 4.134, 8.611], [3.672, 6.561, 11.29]]}}, "structure_relaxed_by_dft": {"cubic_cell_side_angstrom": 13.368, "positions_angstrom": {"As": [[6.685, 9.026, 1.09], [11.178, 7.813, 1.84], [8.364, 12.276, 10.071], [3.0, 10.469, 1.703], [4.945, 5.391, 7.19], [0.565, 10.579, 1.476], [1.421, 6.659, 0.3], [3.712, 9.736, 12.741], [8.329, 0.32, 12.32], [3.417, 8.483, 3.151], [8.638, 6.012, 3.116], [0.982, 13.129, 9.603], [8.084, 12.52, 1.156], [1.582, 6.916, 2.803], [1.869, 6.337, 7.13], [1.149, 12.206, 11.9], [12.551, 1.191, 3.625], [3.753, 7.352, 13.341], [2.732, 8.615, 7.425], [1.757, 9.85, 11.258], [3.491, 5.925, 5.298], [7.986, 8.435, 3.111], [8.763, 10.249, 0.389], [5.11, 7.79, 7.733], [9.915, 9.836, 2.55], [4.33, 0.98, 9.472]], "Ge": [[13.123, 7.449, 6.447], [2.879, 3.681, 4.43], [0.486, 8.87, 13.085], [7.277, 5.693, 6.083], [13.314, 8.669, 2.81]], "Se": [[11.26, 4.18, 8.829], [5.183, 7.633, 10.119], [3.584, 1.698, 5.566], [1.615, 5.988, 10.447], [2.242, 0.314, 2.183], [12.299, 7.946, 8.661], [10.201, 13.119, 2.132], [3.11, 12.395, 8.798], [7.504, 3.447, 0.746], [3.542, 11.604, 5.215], [10.047, 11.482, 5.674], [12.127, 12.088, 12.049], [1.177, 2.736, 12.992], [3.78, 3.802, 2.204], [0.496, 3.416, 3.414], [9.707, 10.242, 10.026], [13.143, 11.283, 8.573], [7.315, 13.357, 4.626], [11.112, 6.411, 5.721], [7.786, 3.236, 10.421], [8.009, 3.421, 6.919], [7.187, 7.193, 12.997], [6.904, 9.371, 5.069], [6.539, 5.14, 3.744], [11.508, 8.471, 12.906], [6.637, 11.25, 7.688], [0.263, 0.031, 5.387], [4.295, 0.801, 11.924], [2.604, 2.727, 9.527], [10.675, 1.849, 4.994], [10.37, 1.547, 12.542], [10.197, 5.237, 12.771], [8.768, 6.588, 8.889], [10.137, 0.176, 9.086], [4.665, 4.398, 12.126], [0.082, 9.601, 5.139]], "Si": [[1.959, 2.558, 1.749], [11.365, 11.785, 9.896], [9.004, 3.329, 12.383], [2.363, 0.066, 4.485], [3.161, 2.776, 11.731], [7.752, 11.419, 5.827], [8.37, 5.567, 0.766], [2.503, 9.503, 5.141], [9.556, 13.296, 4.338], [10.853, 6.302, 8.051], [8.953, 4.268, 8.775], [3.626, 6.303, 11.226]]}}, "run_times": ["a learned potential's quench at 0.5 K/ps in LAMMPS, 4 melts to a run, 4 runs (400 atoms): 5,182 to 5,330 s each on 4 vCPUs (AMD EPYC).", "a learned potential's quench of 6 small cells in LAMMPS (80 atoms): 147 s on 4 vCPUs (AMD EPYC).", "r²SCAN-D3 relaxation, 6 runs (78 to 80 atoms): 106 to 238 s each on 16 vCPUs (AMD EPYC, Intel Xeon).", "r²SCAN-D3 single point, 6 runs (78 to 80 atoms): 13 to 23 s each on 16 vCPUs (AMD EPYC, Intel Xeon).", "HSE06 single point, 6 runs (78 to 80 atoms): 27 to 41 s each on 16 vCPUs (AMD EPYC)."]}